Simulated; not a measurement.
{"series": "Co clusters on Si(100)-(2×1), with one H on each dimer atom", "what_changes": "the number of atoms", "about": "These values are gathered from the members' own records, and the series may have further members that aren't given here. A pair of members is compared in the methods that have both. The methods disagree on it if two put it in opposite orders, each by more than any stated margin, and it's otherwise too close to tell if one is within that margin. Signs are counted likewise. A percentage is null where the mean size is within the margin. Agreement between methods doesn't show that they're right.", "quantities": [{"quantity": "energy per atom over the bulk metal, in eV", "methods_and_checks": ["Slab DFT in our DFT code, on the lowest flat and heaped clusters that a search with learned potentials and DFT found. Each semilocal method relaxed those, and any hybrid's or VASP's values are single points. A positive binding is a gain. One that breaks or much stretches a bond of the slab counts as reacted, and is used only where no other was found, or where most clusters react. A cluster is heaped if an atom sits on top of others, or stands over 1.2 Å above one and clearly further from the slab, so an upright one counts. Any other is called flat, and can be tilted, puckered or even three-dimensional. Either may be a saddle. This method missed our own marks against measurements. In r²SCAN+rVV10, dimers' binding on metals had a median error of 47% (0.09 eV; always guessing the measured median gives 34%), too strong in 6 of 14, with the right sign in 10 of 11 changes over 0.1 eV. Lone atoms' binding, nearly all on metals, had a median error of 26% (0.53 eV; always guessing the measured median gives 15%), too strong in 21 of 26, with the right sign in 48 of 62 changes over 0.1 eV. Whether the flat cluster of six is the lower gave the observed wetting in 50 of 59 pairs, and wrongly said 'wets' in 9 and 'does not wet' in 0, while guessing that metals alone are wetted gets 50. No nitride, silica or passivated face was among these. The search can miss a form's lowest cluster, and the slab, its mesh or a sheet's cell can be too small. A search of twice the effort from another seed, on 25 random pairs whose surface mostly stays intact, ended over 0.1 eV lower for 8 of 129 structures and as much higher for 1 (by at most 1.2 eV, or 11% of that one's binding against free atoms). It found 6 forms that the first hadn't, and missed 3. With a denser mesh (and a metal one layer thicker) or a wider sheet, the binding per atom of 12 clusters of four against free atoms moved by at most 0.09 eV (2%). Heaped less flat moved by at most 0.11 eV (10% of its mean size), but for one case whose new search missed the lowest heap, by 2.0 eV."], "members": [{"member": "2 atoms", "note": "The cluster that the energies use lies wholly beneath the slab's top layer, so they say nothing of how the metal binds to this surface or wets it. The surface reacts, and a lower structure may well have been missed.", "r²SCAN+rVV10": 1.37, "PBEsol": 1.0, "rev-vdW-DF2": 1.28}, {"member": "3 atoms", "note": "The surface reacts, and a lower structure may well have been missed.", "r²SCAN+rVV10": 1.21, "PBEsol": 0.81, "rev-vdW-DF2": 1.08}], "agreement": {"margin": 0.04, "all methods": {"on_each_member's_sign": {"agree": 2, "disagree": 0}, "on_each_pair's_order": {"agree": 1, "disagree": 0}}, "PBEsol against r²SCAN+rVV10": {"on_each_member's_sign": {"agree": 2, "disagree": 0}, "on_each_pair's_order": {"agree": 1, "disagree": 0}, "mean_difference": -0.385, "mean_absolute_difference_as_percent_of_the_mean_size": 29.8, "mean_absolute_difference_in_changes_between_members_as_percent_of_their_mean_size": 18.7}, "rev-vdW-DF2 against r²SCAN+rVV10": {"on_each_member's_sign": {"agree": 2, "disagree": 0}, "on_each_pair's_order": {"agree": 1, "disagree": 0}, "mean_difference": -0.11, "mean_absolute_difference_as_percent_of_the_mean_size": 8.5, "mean_absolute_difference_in_changes_between_members_as_percent_of_their_mean_size": 25.0}}}]}